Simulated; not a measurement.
{"reaction": "RhF6 + Zn(C2H5)2 → Rh(C2H5)F5 + Zn(C2H5)F", "what": "Exchange of ligands in the gas: F on Rh changes places with C2H5 on the Zn of Zn(C2H5)2.", "about": "One reaction of two uncharged molecules in the gas. The first is a precursor for atomic layer or chemical vapour deposition, a fragment of one or the product of its earlier exchanges, and the other a co-reactant, etchant, by-product or radical that it may meet. Such reactions run where doses overlap, and are only analogues of those on a surface. The reaction was listed by rule, so the same pair may react faster in another way, and its molecules may never have been made. Each is taken as a monomer, though some, such as BH3 and many of Al's, dimerise. Formulas show which atoms are joined, and no multiple bonds.", "method": {"program": "PySCF 2.15.1, in Gaussian basis sets with density fitting. Elements beyond Kr have scalar-relativistic core potentials, and lighter ones no relativity.", "search": "The learned potential OrbMol-v2 searched each molecule's shapes, conformers and spins. It sought the path from random guesses with the bonds half made, and by drawing the free molecules together, and followed each saddle down on both sides. Isomers of one complex are taken to interconvert freely.", "structures": "The lowest few forms of each molecule and the lowest path's saddles were relaxed in ωB97X-D3(BJ), in def2-TZVP with def2-SVP on C and H. So were that path's intermediates, and the reactants' complex and the deepest one where the potential binds them by over 34 kJ/mol, in one whole spin. That functional also gave the harmonic vibrations (by finite differences), the dipoles, the Mayer bond orders and the Hirshfeld charges, whose free atoms are spherical, spin-restricted Hartree–Fock ones.", "energies": "Single points on those structures in def2-TZVPD, with no counterpoise correction. ωB97M-V is the main method, and each molecule has the spin that is lowest in it. Open shells are unrestricted, and so is a singlet saddle, pair's complex or molecule with a partly filled d shell, where ωB97X-D3(BJ) finds that lower. Those states were tested for stability only in that functional, from which the others start. The d⁰ molecules of Cr, Ru and Os were tested too, unless a doubt says otherwise, but are taken as open shells only where all four functionals prefer that by 8 kJ/mol or more, since exact exchange favours it. Other singlet molecules are restricted and untested. r²SCAN has no exact exchange, and usually puts barriers too low. Spin–orbit coupling is left out, but for the levels of free O, OH and halogen atoms, which are from separate first-order PBE0 runs in our DFT code.", "CCSD(T)": "On restricted Hartree–Fock orbitals with a frozen core, in def2-TZVPP, plus MP2's change on going to def2-QZVPP. It isn't extrapolated to a complete basis. Transition metals' outer s and p shells, and the d shells of Ga to Br and In to I, are correlated in these valence bases with no counterpoise correction, which overbinds their saddles and complexes (by up to 26 kJ/mol, or 39%, in a few tests in MP2).", "thermal_terms": "Ideal gases at 1 bar, of rigid rotors with unscaled harmonic vibrations, each in one conformer. The entropy of modes under about 100 cm⁻¹ is damped by Grimme's formula. All the methods share these terms.", "rates": "Transition-state theory from the free reactants over each saddle, with Eckart's tunnelling. That is in series with their meeting, as hard spheres 5 Å across, and with the products' parting, by detailed balance with such a meeting (or for a single product, with its falling apart at kT/h). They're forward rates, in the limit of high pressure, with any complex in a steady state. An error of 10 kJ/mol changes one eightfold at 300 °C. The shared entropies' error can be tenfold too, and isn't in the spread."}, "known_errors": ["Against measurements on small molecules, ωB97M-V missed three of our five marks. Its reaction enthalpies are off by 7 kJ/mol on average (8%) in 27 cases with no transition metal, which passed, and by 20 (24%) in 14 with one, which missed. Its 16 rates of abstraction are off threefold on average, which passed. Its 12 other rates are off twentyfold, and their changes between like cases by 106%, which missed. The worst are its only two of transition metals: Ti(NMe2)4 with NH3 is ten million times too slow, for no known reason, and Fe(CO)4 with H2, which changes spin, 20,000 times too fast. Its 20 activation energies are off by 7 kJ/mol (42%), which missed. In that order CCSD(T), which lacks that Ti case, is off by 6%, 16%, elevenfold, eightfold and 21%. Four more cases have no calculated rate. Nearly all the rates are of silanes and germanes, and none is of Mo, W, Ru, Rh or Ir, nor of an exchange between centres, a silylation, an addition to an oxo or a transfer of O.", "In 47 random cases with a rate, most of them small, a separate search from other random starts gave one over ten times higher in 1 (2%), by 300,000 times, and over ten times lower in 2.", "DFT refines only the potential's lowest saddle for a stage, unless that fails. "], "caution": "Some of these results are doubtful; see the notes after them.", "molecules": {"RhF6": {"spin": "quartet", "reacting_bonds": ["Rh–F 1.81 Å, order 0.90"], "charges_e": ["Rh +1.05"], "dipole_D": 0.0, "symmetry_number": 24}, "Zn(C2H5)2": {"spin": "singlet", "reacting_bonds": ["Zn–C 1.96 Å, order 0.97"], "charges_e": ["Zn +0.48"], "dipole_D": 0.13, "symmetry_number": 2}, "Rh(C2H5)F5": {"spin": "quartet", "reacting_bonds": ["Rh–C 2.31 Å, order 0.56"], "charges_e": ["Rh +0.84"], "dipole_D": 7.26, "symmetry_number": 1}, "Zn(C2H5)F": {"spin": "singlet", "reacting_bonds": ["Zn–F 1.76 Å, order 0.79"], "charges_e": ["Zn +0.56"], "dipole_D": 2.9, "symmetry_number": 1}}, "reaction_enthalpy_at_298_K_kJ_mol": {"ωB97M-V": -266.1, "PW6B95-D3(BJ)": -251.6, "PBE0-D3(BJ)": -227.5, "r²SCAN-D4": -180.9, "CCSD(T)": -245.4, "range": "85.2 kJ/mol, 36% of their mean size", "signs": "agree"}, "of_which_zero_point_kJ_mol": -4.7, "reaction_entropy_at_298_K_J_mol_K": 33.3, "ωB97M-V_reaction_free_energy_at_1_bar_kJ_mol": {"100 °C": -278.5, "200 °C": -282.0, "300 °C": -285.6, "400 °C": -289.2}, "paths": [{"whole_spin": "quartet", "tries": 352, "path": "The lowest that one search found. A lower one may exist.", "another_search": "Those tries were in two searches, of which the other gave a path that DFT didn't confirm whole.", "stages": [{"imaginary_mode_cm-1": "71i", "enthalpy_over_the_free_reactants_at_298_K_kJ_mol": {"ωB97M-V": -391.2, "PW6B95-D3(BJ)": -355.0, "PBE0-D3(BJ)": -315.6, "r²SCAN-D4": -234.3, "range": "156.9 kJ/mol, 48% of their mean size", "signs": "agree"}, "of_which_zero_point_kJ_mol": -15.4, "entropy_at_298_K_J_mol_K": -118.0, "parting": ["Rh–F 3.22 Å, order 0.03", "Zn–C 2.29 Å, order 0.42"], "forming": ["Rh–C 4.49 Å, order 0.00", "Zn–F 1.82 Å, order 0.76"], "other_bonds_between_the_two": ["F–Zn 2.08 Å, order 0.26", "F–Zn 2.00 Å, order 0.33"], "charge_on_the_first_reactants_atoms_e": -0.86, "spin_on_them": 1.09, "structure_Å": "Rh 0.00 0.00 0.00; F 1.53 0.71 -2.74; F 1.94 -0.24 -0.06; F -1.76 0.49 -0.10; F 0.08 0.13 1.84; F 0.58 1.90 -0.12; F -0.32 -1.79 0.01; Zn 2.19 1.47 -1.23; C 4.17 1.67 -0.08; H 4.66 2.39 -0.75; H 4.45 0.62 -0.20; C 3.64 2.14 1.24; H 3.17 3.13 1.18; H 4.49 2.22 1.95; H 2.93 1.42 1.67; C 2.10 3.72 -2.09; H 2.97 3.56 -2.74; H 2.29 4.17 -1.10; C 0.75 3.83 -2.69; H 0.64 4.82 -3.18; H -0.05 3.74 -1.94; H 0.59 3.06 -3.47"}, {"imaginary_mode_cm-1": "224i", "enthalpy_over_the_free_reactants_at_298_K_kJ_mol": {"ωB97M-V": -433.8, "PW6B95-D3(BJ)": -397.3, "PBE0-D3(BJ)": -356.3, "r²SCAN-D4": -275.7, "range": "158.1 kJ/mol, 43% of their mean size", "signs": "agree"}, "of_which_zero_point_kJ_mol": -15.1, "entropy_at_298_K_J_mol_K": -121.3, "parting": ["Rh–F 4.63 Å, order 0.00", "Zn–C 2.99 Å, order 0.11"], "forming": ["Rh–C 2.95 Å, order 0.12", "Zn–F 1.78 Å, order 0.81"], "other_bonds_between_the_two": ["Rh–C 2.79 Å, order 0.15", "F–Zn 1.98 Å, order 0.34", "F–Zn 2.00 Å, order 0.32"], "charge_on_the_first_reactants_atoms_e": -0.86, "spin_on_them": 1.13, "structure_Å": "Rh 0.00 0.00 0.00; F -0.77 -0.37 1.61; F -0.41 3.74 -2.71; F 0.33 -1.74 -0.46; F -0.27 1.94 0.27; F 1.68 0.20 0.74; F 0.71 0.64 -1.73; Zn 0.26 2.58 -1.53; C 2.40 3.18 -0.96; H 2.44 2.46 -0.13; H 2.16 4.22 -0.70; C 3.15 2.90 -2.22; H 3.11 1.84 -2.49; H 4.22 3.16 -2.07; H 2.79 3.52 -3.06; C -2.25 0.98 -1.63; H -2.02 1.34 -2.64; H -2.68 1.69 -0.92; C -2.38 -0.49 -1.37; H -2.25 -0.77 -0.30; H -3.41 -0.84 -1.58; H -1.71 -1.10 -2.00"}], "lowest_complexes_found": [{"what": "the products' complex", "enthalpy_over_the_free_reactants_at_298_K_kJ_mol": {"ωB97M-V": -563.3, "PW6B95-D3(BJ)": -533.3, "PBE0-D3(BJ)": -503.3, "r²SCAN-D4": -440.2, "range": "123.1 kJ/mol, 24% of their mean size", "signs": "agree"}, "entropy_at_298_K_J_mol_K": -122.7, "parting": ["Rh–F 4.78 Å, order 0.00", "Zn–C 4.83 Å, order 0.00"], "forming": ["Rh–C 2.06 Å, order 0.89", "Zn–F 1.78 Å, order 0.81"], "other_bonds_between_the_two": ["F–Zn 2.08 Å, order 0.25", "F–Zn 1.89 Å, order 0.48"], "charge_on_the_first_reactants_atoms_e": -0.85, "spin_on_them": 2.13}, {"what": "the reactants' complex", "enthalpy_over_the_free_reactants_at_298_K_kJ_mol": {"ωB97M-V": -436.2, "PW6B95-D3(BJ)": -402.9, "PBE0-D3(BJ)": -357.3, "r²SCAN-D4": -289.9, "range": "146.3 kJ/mol, 39% of their mean size", "signs": "agree"}, "entropy_at_298_K_J_mol_K": -117.4, "parting": ["Rh–F 2.11 Å, order 0.32", "Zn–C 2.31 Å, order 0.43"], "forming": ["Rh–C 4.44 Å, order 0.00", "Zn–F 1.93 Å, order 0.45"], "other_bonds_between_the_two": ["F–Zn 2.00 Å, order 0.37", "F–Zn 2.01 Å, order 0.37"], "charge_on_the_first_reactants_atoms_e": -0.95, "spin_on_them": 1.09}, {"what": "an intermediate that of the reacting bonds has only the old Zn–C and the new Zn–F", "enthalpy_over_the_free_reactants_at_298_K_kJ_mol": {"ωB97M-V": -419.3, "PW6B95-D3(BJ)": -383.4, "PBE0-D3(BJ)": -344.8, "r²SCAN-D4": -260.8, "range": "158.5 kJ/mol, 45% of their mean size", "signs": "agree"}, "entropy_at_298_K_J_mol_K": -104.5, "parting": ["Rh–F 4.69 Å, order 0.00", "Zn–C 2.31 Å, order 0.38"], "forming": ["Rh–C 4.07 Å, order 0.00", "Zn–F 1.80 Å, order 0.81"], "other_bonds_between_the_two": ["F–Zn 2.00 Å, order 0.31", "F–Zn 2.09 Å, order 0.23"], "charge_on_the_first_reactants_atoms_e": -0.8, "spin_on_them": 1.11}]}], "rates": {"caution": "Some of these results are doubtful; see the notes after them.", "°C": [100, 200, 300, 400], "log10_rate_constant_cm3_per_molecule_and_s": {"ωB97M-V": [-9.6, -9.6, -9.5, -9.5], "PW6B95-D3(BJ)": [-9.6, -9.6, -9.5, -9.5], "PBE0-D3(BJ)": [-9.6, -9.6, -9.5, -9.5], "r²SCAN-D4": [-9.6, -9.6, -9.5, -9.5], "range": [0.0, 0.0, 0.0, 0.0]}, "ωB97M-V_log10_chance_per_collision": [0.0, 0.0, 0.0, 0.0], "ωB97M-V_limited_at_300_°C_by": "the reactants' meeting, so this is only a ceiling, and the need to line up can make the real rate far lower", "ωB97M-V_tunnelling_factor_at_the_highest_saddle": [1.0, 1.0, 1.0, 1.0], "notes_on_the_results": {"caution": ["The other search's path has no rate, and may lie lower."]}}, "doubts": ["Some of these results are doubtful; see the notes after them."], "notes_on_the_results": {"caution": ["No doublet minimum was found for Rh(C2H5)F5. In ωB97X-D3(BJ) every such start rearranged, the best to a form at least 249 kJ/mol lower, in which a new C–F bond has formed and a ligand has left the Rh. So the values below are for a high-lying quartet, and not for what the pair would really form."], "doubts": ["In ωB97X-D3(BJ) Rh(C2H5)F5 has a doublet form at least 249 kJ/mol lower, in which a new C–F bond has formed and a ligand has left the Rh, so it may not last.", "Its highest saddle lies below the free reactants in electronic energy, where transition-state theory overstates the rate. No barrier was sought on the way into the complex before it.", "At 100 °C and 1 bar a complex's free energy in ωB97M-V is 238 kJ/mol under both the free reactants' and the products'. So once collisions have cooled it the pair can be held there, and the products may come far more slowly than this rate, which counts only free reactants.", "The other search's path has no rate, and may lie lower."]}, "run_times": ["search over shapes, conformers and spins, with the learned potential OrbMol-v2, 4 runs (7 to 15 atoms): 17 to 71 s each on 4 vCPUs (AMD EPYC, Intel Xeon).", "ωB97X-D3(BJ) relaxations and vibrations, and single points in four functionals, in PySCF (7 atoms): 8,030 s on 16 vCPUs (AMD EPYC).", "ωB97X-D3(BJ) relaxations and vibrations, and single points in four functionals, in PySCF, 2 runs (13 to 15 atoms): 303 to 2,834 s each on 8 vCPUs (AMD EPYC, Intel Xeon).", "ωB97X-D3(BJ) relaxations and vibrations, and single points in four functionals, in PySCF (9 atoms): 162 s on 4 vCPUs (AMD EPYC).", "search for a reaction's path, with the learned potential OrbMol-v2, 2 runs (22 atoms): 1,582 to 1,821 s each on 16 vCPUs (AMD EPYC).", "ωB97X-D3(BJ) saddle search and vibrations, and single points in four functionals, in PySCF, 3 runs (22 atoms): 5,420 to 20,189 s each on 16 vCPUs (AMD EPYC, Intel Xeon).", "ωB97X-D3(BJ) relaxation of a complex, its vibrations, and single points in four functionals, in PySCF, 5 runs (22 atoms): 6,867 to 11,345 s each on 16 vCPUs (AMD EPYC, Intel Xeon).", "CCSD(T) in a triple-zeta basis, and MP2 in that and a quadruple-zeta one, in PySCF, 2 runs (7 to 15 atoms): 1,568 to 4,445 s each on 16 vCPUs (AMD EPYC).", "CCSD(T) in a triple-zeta basis, and MP2 in that and a quadruple-zeta one, in PySCF (13 atoms): 17,009 s on 32 vCPUs (AMD EPYC).", "CCSD(T) in a triple-zeta basis, and MP2 in that and a quadruple-zeta one, in PySCF (9 atoms): 430 s on 8 vCPUs (AMD EPYC)."]}